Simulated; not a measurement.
{"formula": "TlGd2Cu3S5", "space_group": "Cmcm", "property": "magnetic ground state among collinear orders", "method": {"name": "r²SCAN", "program": "dft", "known_error": "On compounds whose moments are Gd's in our tests, it told rightly whether a magnet has a net moment or is an antiferromagnet in 74 of 88, and gave a net moment to 14 of the 68 antiferromagnets. Its competing phases and elements may have used any of our builds. Put on one zero, their energies agreed within 0.13 meV per atom in nine of ten, but about one magnetic run in fifty ended in another state."}, "notes": ["The moments are spins alone, and a site's is that within a sphere whose radius is about 0.4 of its atom's shortest bond.", "The values with spin–orbit coupling rest on a further run, with no atom moved and the spins started along c. All the others leave it out.", "The gap in r²SCAN is typically 20 to 30% too narrow, by our tests."], "caution": "Some of these results are doubtful; see the notes after them.", "structure": {"cell": {"a": 3.95, "b": 13.812, "c": 16.604}, "sites": [["Tl", "4c", 0, 0.0701, 0.25], ["Gd", "8f", 0, 0.1921, 0.5933], ["Cu", "4c", 0, 0.3513, 0.25], ["Cu", "8f", 0, 0.4179, 0.538], ["S", "4c", 0, 0.7623, 0.25], ["S", "8f", 0, 0.1638, 0.0698], ["S", "8f", 0, 0.4404, 0.1148]], "relaxed_in": "r²SCAN", "starting_structure": "a guess, made by putting other elements into another crystal's structure, and relaxing or resizing it with learned potentials"}, "values": {"magnetic_order": "antiferromagnetic", "kind_of_order_is_decided_in_this_method": true, "net_moment_μB_per_formula_unit": 0.0, "site_moments_μB": {"Gd": [6.94, -6.94]}, "with_spin_orbit": {"sizes_of_spin_moments_μB": {"Gd": 6.91}}, "without_it_on_the_same_k_points": {"sizes_of_spin_moments_μB": {"Gd": 6.94}}, "list_of_orders": [{"order": "the ground state's order (spins opposed in all of the Gd–Gd pairs at 3.95 Å, half at 4.01 Å, all at 5.20 Å and all at 6.14 Å)", "energy_meV_per_magnetic_atom": -2.5}, {"order": "spins opposed in all of the Gd–Gd pairs at 3.95 Å, half at 4.01 Å, all at 5.20 Å and none at 6.14 Å", "energy_meV_per_magnetic_atom": -2.4}, {"order": "spins opposed in none of the Gd–Gd pairs at 3.95 Å, all at 4.01 Å, all at 5.20 Å and none at 6.14 Å", "energy_meV_per_magnetic_atom": -2.4}, {"order": "spins opposed in none of the Gd–Gd pairs at 3.95 Å, all at 4.01 Å, all at 5.20 Å and all at 6.14 Å", "energy_meV_per_magnetic_atom": -2.2}, {"order": "parallel spins", "energy_meV_per_magnetic_atom": 0}]}, "ground_state": {"method": "r²SCAN", "program": "dft", "energy_above_hull_meV_per_atom": 13}, "notes_on_the_results": {"notes": ["By their coarse meshes of k-points, the list's energies can be several meV off.", "Spins are opposed in all of the Gd–Gd pairs at 3.95 Å and in half at 4.01 Å. The pairs that S bridges at over 140° are Gd–S–Gd at 5.20 Å (153°), all opposed.", "This is the lowest state found from 13 collinear starts. The list's distances and energies, per Gd, are from rougher runs with fewer k-points, on the structure relaxed from parallel spins. With the full k-points, and relaxed only where that promised a gain, this state lies 2.4 meV per Gd below parallel spins. Relaxing this order promised next to no gain, so its structure is the one to which the parallel start relaxed. The list leaves out further states, from −2.2 up."]}}